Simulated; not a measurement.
{"material": "P-6m2 WC(10-10) on P4₁2₁2 TeO₂(101)", "family": "metals on semiconductors and insulators", "design": {"substrate": "TeO2", "film": "WC", "fit": 1}, "method": "One abrupt interface between two stoichiometric slabs in vacuum, at 0 K, with the film strained to the substrate. Each crystal was relaxed beforehand in r²SCAN+rVV10 in VASP. The learned potential PET-MAD ranked its faces and endings, and with D3 chose the arrangement, and but for a ferromagnet set the film's thinning and inner displacements and each slab's far face, which DFT holds as they are. r²SCAN+rVV10 in our DFT code (PAW, 480 eV, dipole correction) relaxed up to 6 Å on each side of the interface, and the same atoms of each slab alone, for up to three pairs of endings. The values are those of the pair with the highest work of separation less what its two cuts cost in the potential. Band edges are those of the unstrained bulk crystals in HSE06, plus any spin–orbit shift from r²SCAN in VASP, lined up by the atoms' potentials in each slab's middle, and followed to the interface along any field there.", "check_against_measurements": {"summary": "The barriers were compared with published measurements on 249 pairs, whatever face was measured and with a pair's two barriers related by its measured gap, and were 0.45 eV off for electrons and 0.53 for holes (root mean square), with the largest misses on wide gaps. Their differences between two substrates under one metal beat predicting none, though for electrons only narrowly without the gaps of over 5 eV, but those between two metals on one substrate didn't: they were 0.44 eV off against 0.38, though 70% of those measured at 0.2 eV or more had the right sign. The works were compared with those of 62 pairs, mostly from liquid drops on ceramics or glass and then raised by 28% (the median by which the solid metals' calculated surface energies exceed their liquids' measured surface tensions), and were 0.76 J/m² too high on average, most of all on nitrides, SiC and diamond, and their differences were worse than predicting none (1.04 against 0.54 J/m²). The dipole is unchecked. Where two metals' barriers were calculated to differ by 0.65 eV or more, the measured difference was typically a third of that, so a ranking of metals is the calculation's, and may not hold in real contacts. The 25 electron barriers that were calculated at 0.6 eV or less, with 1.5 eV or more for holes, were 0.5 eV too low on average. About a fifth of the library was added after this comparison: most of its magnets, ordered alloys and semimetals, every crystal of over 24 atoms, and those with Pr, Nd or a noble gas. Eleven electron barriers with those metals, seven of them Cr's, were then 0.77 eV off, or 0.43 without Cr on BN, which was 2.2 eV too low. Three more were stopped unfinished.", "properties": {"electron barrier": {"bar": "missed, with an error in a change of substrate of 0.63 eV, against a bar of 0.40 and 1.31 for predicting no change", "least_change_taken_as_resolved": "0.65 eV"}, "hole barrier": {"bar": "missed, with an error in a change of substrate of 0.80 eV, against a bar of 0.40 and 1.71 for predicting no change", "least_change_taken_as_resolved": "0.8 eV"}}, "failed": {"a barrier's change between two metals on one substrate": "an error of 0.44 eV, against a bar of 0.40 and 0.38 for predicting no change", "work of separation": "an error in a change of 1.04 J/m², against a bar of 0.45 and 0.54 for predicting no change"}}, "warnings": ["Nothing tests whether the two crystals would react, or whether this interface could be grown. Other faces, endings or oxygen contents can give very different values."], "caution": "Some of these results are doubtful; see the notes after them.", "substrate": {"formula": "TeO2", "space_group": "P4_12_12", "lattice_lengths_A": [4.776, 4.776, 7.6], "face": "(101)", "cells_in_the_ending": 1, "outer_planes_before_relaxing": "TeO₂, TeO at 0.9 Å, O at 1.2 Å, TeO at 1.7 Å", "hse06_gap_eV": 4.13, "spin_orbit_coupling_included": true, "bare_ionisation_energy_eV": 7.07, "bare_electron_affinity_eV": 2.94}, "film": {"formula": "WC", "space_group": "P-6m2", "lattice_lengths_A": [2.905, 2.905, 2.833], "face": "(10-10)", "cells_in_the_ending": 1, "outer_planes_before_relaxing": "C, W at 0.8 Å, C at 2.5 Å", "bare_work_function_eV": 5.41}, "fit": "10 cells of WC(10-10) on 2 of TeO₂(101), with [1-21-9] along [10-1], in 85.7 Å² and 220 atoms; the film is strained by +4.4% and −0.2% in the plane and −1.2% along its normal", "values": {"electron_barrier_eV": 1.93, "hole_barrier_eV": 2.2, "work_of_separation_J_per_m2": 0.55, "shortest_distance_across_A": 2.09, "interface_dipole_eV": 0.54}, "standard_errors": {}, "definitions": {"electron_barrier_eV": "The substrate's conduction edge less the Fermi level.", "hole_barrier_eV": "The Fermi level less the substrate's valence edge.", "work_of_separation_J_per_m2": "The energy to part the interface into two relaxed slabs, with the film still strained.", "shortest_distance_across_A": "The shortest distance between an atom of the substrate and one of the film.", "interface_dipole_eV": "How far joining raises the film's levels against the substrate's, from where a common vacuum level puts them."}, "search": ["the learned potential PET-MAD, with D3's dispersion, relaxed 32 placings, and has a work of separation of 0.29 J/m² for this one", "TeO₂ ends, before relaxing and in one cell of its face, in TeO₂, TeO at 0.9 Å, O at 1.2 Å, TeO at 1.7 Å", "WC ends, before relaxing and in one cell of its face, in C, W at 0.8 Å, C at 2.5 Å"], "other_endings": [], "bonding": "shortest distance across 2.09 Å (C–Te, the film's atom first); contacts within 1.17 times their covalent radii and 0.7 Å of both atoms' shortest: C–Te 2.3 per nm² at 2.09–2.17 Å, W–O 4.7 per nm² at 2.27–2.42 Å, W–Te 2.3 per nm² at 2.83–3.45 Å", "structure": {"cell_A": [[0.0, 8.976, 0.0], [-9.552, 0.0, 0.0], [0.0, 0.0, 44.8]], "symbols": "Te O O O Te O O Te O O O Te Te O O O Te O O Te O O O Te Te O O O Te O O Te O O O Te Te O O O Te O O Te O O O Te Te O O O Te O O Te O O O Te Te O O O Te O O Te O O O Te Te O O O Te O O Te O O O Te Te O O O Te O O Te O O O Te Te O O O Te O O Te O O O Te Te O O O Te O O Te O O O Te W C W C W C W C W C W C W C W C W C W C W C W C W C W C W C W C W C W C W C W C W C W C W C W C W C W C W C W C W C W C W C W C W C W C W C W C W C W C W C W C W C W C W C W C W C W C W C W C W C W C", "substrate_atoms": 120, "positions_from_the_learned_potential_A": [[-0.04, 7.47, 6.65], [-4.05, 5.41, 6.79], [-0.91, 0.23, 6.55], [-0.75, 2.97, 7.05], [-2.1, 1.7, 7.38], [-1.4, 6.71, 7.73], [-3.74, 8.15, 8.14], [-4.61, 4.39, 8.27], [-3.21, 3.12, 8.53], [-3.16, 5.57, 9.42], [-1.66, 1.05, 9.12], [-2.5, 7.32, 9.41], [-0.09, 1.4, 10.56], [-4.12, 7.74, 10.72], [-0.65, 3.18, 10.77], [-1.15, 5.8, 11.28], [-2.28, 4.29, 11.58], [-1.23, 0.51, 11.79], [-3.62, 1.86, 12.21], [-4.67, 7.05, 12.41], [-3.54, 5.57, 12.7], [-3.04, 8.14, 13.22], [-1.73, 3.69, 13.28], [-2.5, 0.96, 13.42], [-0.11, 3.95, 14.62], [-4.12, 1.22, 14.75], [-0.66, 5.74, 14.82], [-1.16, 8.32, 15.34], [-2.28, 6.83, 15.63], [-1.23, 3.05, 15.83], [-3.62, 4.4, 16.25], [-4.67, 0.62, 16.45], [-3.54, 8.11, 16.74], [-3.04, 1.71, 17.26], [-1.73, 6.23, 17.33], [-2.5, 3.5, 17.46], [-0.11, 6.49, 18.66], [-4.12, 3.76, 18.79], [-0.66, 8.29, 18.86], [-1.16, 1.88, 19.38], [-2.28, 0.4, 19.67], [-1.23, 5.59, 19.87], [-3.62, 6.94, 20.29], [-4.67, 3.17, 20.53], [-3.52, 1.67, 20.8], [-3.07, 4.28, 21.39], [-1.77, 8.64, 21.34], [-2.48, 6.07, 21.53], [-0.23, 0.03, 22.75], [-3.98, 6.5, 23.15], [-1.09, 1.71, 22.97], [-0.87, 4.24, 23.79], [-2.3, 3.05, 24.08], [-1.22, 7.86, 23.83], [-3.77, 0.75, 24.34], [-4.69, 5.75, 24.74], [-3.25, 4.65, 25.24], [-3.81, 7.45, 26.03], [-1.91, 2.15, 25.73], [-2.52, 8.95, 25.62], [-4.82, 7.47, 6.65], [-8.83, 5.41, 6.79], [-5.68, 0.23, 6.55], [-5.52, 2.97, 7.05], [-6.88, 1.7, 7.38], [-6.18, 6.71, 7.73], [-8.52, 8.15, 8.14], [-9.38, 4.39, 8.27], [-7.99, 3.12, 8.53], [-7.93, 5.57, 9.42], [-6.44, 1.05, 9.12], [-7.28, 7.32, 9.41], [-4.87, 1.4, 10.56], [-8.89, 7.74, 10.72], [-5.42, 3.18, 10.77], [-5.92, 5.8, 11.28], [-7.05, 4.29, 11.58], [-6.01, 0.51, 11.79], [-8.4, 1.86, 12.21], [-9.44, 7.05, 12.41], [-8.32, 5.57, 12.7], [-7.82, 8.14, 13.22], [-6.51, 3.69, 13.28], [-7.27, 0.96, 13.42], [-4.88, 3.95, 14.62], [-8.9, 1.22, 14.75], [-5.43, 5.74, 14.82], [-5.93, 8.32, 15.34], [-7.05, 6.83, 15.63], [-6.01, 3.05, 15.83], [-8.4, 4.4, 16.25], [-9.44, 0.62, 16.45], [-8.32, 8.11, 16.74], [-7.82, 1.71, 17.26], [-6.51, 6.23, 17.33], [-7.27, 3.5, 17.46], [-4.88, 6.49, 18.66], [-8.9, 3.76, 18.79], [-5.43, 8.29, 18.86], [-5.93, 1.88, 19.38], [-7.05, 0.4, 19.67], [-6.01, 5.59, 19.87], [-8.4, 6.94, 20.29], [-9.42, 3.16, 20.52], [-8.31, 1.67, 20.83], [-7.75, 4.24, 21.25], [-6.47, 8.69, 21.33], [-7.26, 6.05, 21.51], [-4.81, 0.16, 22.66], [-8.85, 6.18, 22.85], [-5.49, 1.91, 22.6], [-5.56, 4.3, 23.54], [-7.0, 3.03, 23.74], [-6.11, 8.35, 23.85], [-8.65, 0.71, 24.38], [-9.21, 5.76, 24.68], [-7.88, 4.41, 24.96], [-7.8, 7.1, 25.26], [-6.42, 2.0, 25.2], [-7.21, 8.96, 25.36], [-1.12, 8.46, 38.25], [-8.76, 7.56, 37.57], [-9.24, 8.91, 35.87], [-0.65, 7.11, 35.03], [-1.13, 8.46, 33.37], [-8.77, 7.56, 32.55], [-9.25, 8.91, 30.89], [-0.65, 7.12, 30.11], [-1.08, 8.44, 28.39], [-8.76, 7.56, 27.86], [-7.81, 0.38, 38.25], [-5.9, 8.46, 37.57], [-6.38, 0.83, 35.87], [-7.33, 8.01, 35.03], [-7.81, 0.38, 33.37], [-5.9, 8.46, 32.55], [-6.38, 0.82, 30.88], [-7.33, 8.0, 30.09], [-7.82, 0.38, 28.39], [-5.91, 8.45, 27.79], [-4.94, 1.28, 38.25], [-3.03, 0.38, 37.57], [-3.51, 1.73, 35.87], [-4.47, 8.91, 35.03], [-4.95, 1.28, 33.37], [-3.04, 0.38, 32.55], [-3.51, 1.72, 30.87], [-4.45, 8.89, 30.05], [-4.96, 1.29, 28.38], [-3.07, 0.44, 27.62], [-0.17, 5.76, 38.25], [-7.81, 4.87, 37.57], [-8.29, 6.21, 35.87], [-9.24, 4.42, 35.03], [-0.17, 5.77, 33.37], [-7.81, 4.87, 32.55], [-8.29, 6.21, 30.89], [-9.25, 4.42, 30.1], [-0.16, 5.76, 28.38], [-7.81, 4.86, 27.86], [-6.85, 6.66, 38.25], [-4.94, 5.76, 37.57], [-5.42, 7.11, 35.87], [-6.38, 5.31, 35.03], [-6.86, 6.66, 33.37], [-4.95, 5.76, 32.55], [-5.42, 7.11, 30.87], [-6.37, 5.31, 30.1], [-6.85, 6.65, 28.39], [-4.97, 5.71, 27.8], [-3.99, 7.56, 38.25], [-2.08, 6.66, 37.57], [-2.56, 8.01, 35.87], [-3.51, 6.21, 35.03], [-3.99, 7.56, 33.37], [-2.08, 6.66, 32.55], [-2.57, 8.01, 30.86], [-3.52, 6.22, 30.05], [-4.01, 7.53, 28.23], [-2.03, 6.65, 27.86], [-2.08, 2.17, 38.25], [-0.17, 1.28, 37.57], [-0.65, 2.62, 35.87], [-1.6, 0.83, 35.03], [-2.08, 2.17, 33.37], [-0.17, 1.28, 32.55], [-0.65, 2.62, 30.87], [-1.62, 0.83, 30.06], [-2.06, 2.21, 28.3], [-0.15, 1.27, 27.83], [-8.76, 3.07, 38.25], [-6.85, 2.17, 37.57], [-7.33, 3.52, 35.87], [-8.29, 1.72, 35.03], [-8.77, 3.07, 33.37], [-6.86, 2.17, 32.55], [-7.34, 3.52, 30.89], [-8.3, 1.73, 30.1], [-8.77, 3.07, 28.38], [-6.86, 2.17, 27.87], [-5.9, 3.97, 38.25], [-3.99, 3.07, 37.57], [-4.47, 4.42, 35.87], [-5.42, 2.62, 35.03], [-5.9, 3.97, 33.37], [-3.99, 3.07, 32.55], [-4.47, 4.42, 30.87], [-5.42, 2.61, 30.1], [-5.9, 3.97, 28.38], [-4.01, 3.06, 27.85], [-3.03, 4.87, 38.25], [-1.12, 3.97, 37.57], [-1.6, 5.32, 35.87], [-2.56, 3.52, 35.03], [-3.04, 4.87, 33.37], [-1.13, 3.97, 32.55], [-1.61, 5.32, 30.88], [-2.55, 3.52, 30.07], [-3.02, 4.86, 28.36], [-1.11, 3.99, 27.83]], "relaxed_positions_A": [[-0.04, 7.47, 6.65], [-4.05, 5.41, 6.79], [-0.91, 0.23, 6.55], [-0.75, 2.97, 7.05], [-2.1, 1.7, 7.38], [-1.4, 6.71, 7.73], [-3.74, 8.15, 8.14], [-4.61, 4.39, 8.27], [-3.21, 3.12, 8.53], [-3.16, 5.57, 9.42], [-1.66, 1.05, 9.12], [-2.5, 7.32, 9.41], [-0.09, 1.4, 10.56], [-4.12, 7.74, 10.72], [-0.65, 3.18, 10.77], [-1.15, 5.8, 11.28], [-2.28, 4.29, 11.58], [-1.23, 0.51, 11.79], [-3.62, 1.86, 12.21], [-4.67, 7.05, 12.41], [-3.54, 5.57, 12.7], [-3.04, 8.14, 13.22], [-1.73, 3.69, 13.28], [-2.5, 0.96, 13.42], [-0.11, 3.95, 14.62], [-4.12, 1.22, 14.75], [-0.66, 5.74, 14.82], [-1.16, 8.32, 15.34], [-2.28, 6.83, 15.63], [-1.23, 3.05, 15.83], [-3.62, 4.4, 16.25], [-4.67, 0.62, 16.45], [-3.54, 8.11, 16.74], [-3.04, 1.71, 17.26], [-1.73, 6.23, 17.33], [-2.5, 3.5, 17.46], [-0.11, 6.49, 18.66], [-4.12, 3.76, 18.79], [-0.66, 8.29, 18.86], [-1.16, 1.88, 19.38], [-2.28, 0.4, 19.67], [-1.23, 5.59, 19.87], [-3.62, 6.94, 20.29], [-4.66, 3.17, 20.52], [-3.54, 1.67, 20.8], [-3.05, 4.26, 21.38], [-1.82, 8.73, 21.37], [-2.51, 6.07, 21.57], [-0.24, 0.0, 22.75], [-3.9, 6.36, 23.12], [-1.05, 1.76, 23.13], [-0.84, 4.37, 23.83], [-2.25, 3.11, 24.02], [-1.29, 7.81, 23.74], [-3.75, 0.89, 24.14], [-4.71, 5.85, 24.83], [-3.24, 4.83, 25.53], [-3.91, 7.57, 25.74], [-2.01, 2.26, 25.71], [-2.57, 9.03, 25.44], [-4.82, 7.47, 6.65], [-8.83, 5.41, 6.79], [-5.68, 0.23, 6.55], [-5.52, 2.97, 7.05], [-6.88, 1.7, 7.38], [-6.18, 6.71, 7.73], [-8.52, 8.15, 8.14], [-9.38, 4.39, 8.27], [-7.99, 3.12, 8.53], [-7.93, 5.57, 9.42], [-6.44, 1.05, 9.12], [-7.28, 7.32, 9.41], [-4.87, 1.4, 10.56], [-8.89, 7.74, 10.72], [-5.42, 3.18, 10.77], [-5.92, 5.8, 11.28], [-7.05, 4.29, 11.58], [-6.01, 0.51, 11.79], [-8.4, 1.86, 12.21], [-9.44, 7.05, 12.41], [-8.32, 5.57, 12.7], [-7.82, 8.14, 13.22], [-6.51, 3.69, 13.28], [-7.27, 0.96, 13.42], [-4.88, 3.95, 14.62], [-8.9, 1.22, 14.75], [-5.43, 5.74, 14.82], [-5.93, 8.32, 15.34], [-7.05, 6.83, 15.63], [-6.01, 3.05, 15.83], [-8.4, 4.4, 16.25], [-9.44, 0.62, 16.45], [-8.32, 8.11, 16.74], [-7.82, 1.71, 17.26], [-6.51, 6.23, 17.33], [-7.27, 3.5, 17.46], [-4.88, 6.49, 18.66], [-8.9, 3.76, 18.79], [-5.43, 8.29, 18.86], [-5.93, 1.88, 19.38], [-7.05, 0.4, 19.67], [-6.01, 5.59, 19.87], [-8.4, 6.94, 20.29], [-9.43, 3.16, 20.5], [-8.31, 1.69, 20.82], [-7.82, 4.29, 21.34], [-6.52, 8.64, 21.33], [-7.21, 6.07, 21.48], [-4.87, 0.1, 22.61], [-8.59, 6.36, 23.06], [-5.59, 1.83, 22.5], [-5.47, 4.1, 23.71], [-6.93, 2.93, 23.69], [-6.07, 8.32, 23.92], [-8.62, 0.42, 24.36], [-9.11, 5.7, 24.75], [-7.87, 4.29, 24.99], [-7.42, 6.93, 25.71], [-6.37, 1.81, 25.12], [-7.14, 8.93, 25.47], [-1.29, 8.58, 37.95], [-8.93, 7.69, 37.27], [-9.41, 9.03, 35.57], [-0.81, 7.24, 34.72], [-1.29, 8.58, 33.06], [-8.94, 7.68, 32.24], [-9.41, 9.03, 30.6], [-0.81, 7.24, 29.82], [-1.28, 8.56, 28.13], [-8.98, 7.72, 27.59], [-7.97, 0.5, 37.95], [-6.06, 8.58, 37.27], [-6.54, 0.95, 35.57], [-7.5, 8.13, 34.72], [-7.98, 0.5, 33.06], [-6.07, 8.58, 32.24], [-6.54, 0.95, 30.58], [-7.48, 8.12, 29.74], [-8.01, 0.53, 28.1], [-6.03, 8.64, 27.31], [-5.11, 1.4, 37.95], [-3.2, 0.5, 37.27], [-3.68, 1.85, 35.57], [-4.63, 9.03, 34.72], [-5.11, 1.4, 33.06], [-3.2, 0.5, 32.24], [-3.68, 1.85, 30.56], [-4.63, 9.01, 29.72], [-5.11, 1.42, 28.09], [-3.23, 0.52, 27.37], [-0.33, 5.89, 37.95], [-7.97, 4.99, 37.27], [-8.45, 6.34, 35.57], [-9.41, 4.54, 34.72], [-0.34, 5.89, 33.06], [-7.98, 4.99, 32.24], [-8.45, 6.34, 30.57], [-9.42, 4.55, 29.8], [-0.35, 5.88, 28.1], [-8.0, 4.97, 27.62], [-7.02, 6.79, 37.95], [-5.11, 5.89, 37.27], [-5.59, 7.24, 35.57], [-6.54, 5.44, 34.72], [-7.02, 6.79, 33.06], [-5.12, 5.89, 32.24], [-5.59, 7.23, 30.55], [-6.54, 5.46, 29.75], [-7.02, 6.78, 27.98], [-5.16, 5.83, 27.37], [-4.15, 7.69, 37.95], [-2.24, 6.79, 37.27], [-2.72, 8.14, 35.57], [-3.68, 6.34, 34.72], [-4.16, 7.69, 33.06], [-2.25, 6.79, 32.24], [-2.73, 8.13, 30.57], [-3.69, 6.33, 29.7], [-4.16, 7.66, 28.0], [-2.2, 6.82, 27.55], [-2.24, 2.3, 37.95], [-0.33, 1.4, 37.27], [-0.81, 2.75, 35.57], [-1.77, 0.95, 34.72], [-2.25, 2.3, 33.06], [-0.34, 1.4, 32.24], [-0.82, 2.75, 30.58], [-1.79, 0.97, 29.76], [-2.23, 2.31, 28.01], [-0.32, 1.38, 27.53], [-8.93, 3.2, 37.95], [-7.02, 2.3, 37.27], [-7.5, 3.65, 35.57], [-8.45, 1.85, 34.72], [-8.93, 3.2, 33.06], [-7.03, 2.3, 32.24], [-7.5, 3.65, 30.59], [-8.47, 1.86, 29.81], [-8.96, 3.2, 28.11], [-7.02, 2.29, 27.59], [-6.06, 4.09, 37.95], [-4.15, 3.2, 37.27], [-4.63, 4.54, 35.57], [-5.59, 2.75, 34.72], [-6.07, 4.1, 33.06], [-4.16, 3.2, 32.24], [-4.63, 4.55, 30.56], [-5.59, 2.75, 29.79], [-6.05, 4.09, 28.1], [-4.2, 3.15, 27.52], [-3.2, 4.99, 37.95], [-1.29, 4.09, 37.27], [-1.77, 5.44, 35.57], [-2.72, 3.64, 34.72], [-3.2, 4.99, 33.06], [-1.29, 4.09, 32.24], [-1.78, 5.44, 30.57], [-2.73, 3.65, 29.72], [-3.21, 4.97, 27.94], [-1.24, 4.12, 27.51]], "largest_force_eV_per_A": 0.127}, "notes_on_the_results": {"known_limit": "The crystals have begun to react or mix, which the values include, where atoms have lost at least half of their shortest bonds to their own crystal and are bonded to the other: 1 O of TeO₂ (from Te to W). Against measurements of liquid metals on crystals with a gap, this method's works of separation did worse than predicting no change. They are those of ideal, clean faces, and can be many times the measured ones, above all on diamond, SiC and nitrides.", "warnings": ["The interface has rearranged, moving an atom of O in TeO₂ by 1.2 Å. The work includes that, and another search could end elsewhere."]}, "run_times": ["structure search with the learned potential PET-MAD and D3 (220 atoms): 482 s on 16 vCPUs (AMD EPYC).", "r²SCAN+rVV10 potentials and edges of a bulk crystal in our DFT code (12 atoms): 5 s on 16 vCPUs (AMD EPYC).", "HSE06 band edges of a bulk crystal in our DFT code (12 atoms): 10 s on 16 vCPUs (AMD EPYC).", "r²SCAN+rVV10 relaxation of a slab in our DFT code, 4 runs (100 to 220 atoms): 79 to 1,368 s each on 16 vCPUs (AMD EPYC).", "r²SCAN+rVV10 single point of a slab in our DFT code (220 atoms): 225 s on 60 vCPUs (AMD EPYC).", "r²SCAN+rVV10 single point of a slab in our DFT code, 2 runs (100 to 120 atoms): 105 to 111 s each on 16 vCPUs (AMD EPYC, Intel Xeon)."]}